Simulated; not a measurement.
{"series": "Adsorption of the compounds SiX4 on fluorinated monoclinic HfO₂(001), with 7.6 bridging F per nm²", "what_changes": "the ligands", "about": "These values are gathered from the members' own records, and the series may have further members that aren't given here. A pair of members is compared in the methods that have both. The methods disagree on it if two put it in opposite orders, each by more than any stated margin, and it's otherwise too close to tell if one is within that margin. Signs are counted likewise. A percentage is null where the mean size is within the margin. Agreement between methods doesn't show that they're right.", "quantities": [{"quantity": "adsorption energy, in eV", "methods_and_checks": ["Plane-wave PAW DFT, with one adsorbate in a periodic slab's cell. A learned potential proposed the poses, r²SCAN+rVV10 relaxed the best, and the other functionals took its lowest structure, which they relaxed again on metals and left as it was elsewhere, so another form may be lower in them. Each value is for the lowest structure found in which the adsorbate stays whole, counted from the clean slab and the free adsorbate, and is negative for binding. A member that reacted in every start, or in effect in its lowest structure, is missing. Reactions weren't searched for and no barrier was calculated, so a member with no remark on a lower product may be only metastable too. Members can also differ in their cell, as each one's coverage shows, and unlike surfaces in their slab's thickness and in how fully they're ended."], "members": [{"member": "SiH4", "note": "0.9 per nm²; H bonded to the surface's Hf at 2.27 Å; counted from a metastable form of the clean slab; its class is unchecked against measurements", "r²SCAN+rVV10": -0.45, "rev-vdW-DF2": -0.36, "RPBE-D3": -0.33, "HSE06-D3": -0.49, "ωB97M-V": -0.47}, {"member": "SiF4", "note": "0.9 per nm²; Si bonded to the surface's O at 1.66 Å; counted from a metastable form of the clean slab; the search also met a lower product of a reaction, at -1.59 eV in r²SCAN+rVV10; its class is unchecked against measurements", "r²SCAN+rVV10": -1.19, "rev-vdW-DF2": -0.81, "RPBE-D3": -0.44, "HSE06-D3": -1.03, "ωB97M-V": -1.26}, {"member": "SiCl4", "note": "0.9 per nm²; Cl bonded to the surface's Hf at 3.00 Å; counted from a metastable form of the clean slab; the search also met a lower product of a reaction, at -1.68 eV in r²SCAN+rVV10; its class is unchecked against measurements", "r²SCAN+rVV10": -0.57, "rev-vdW-DF2": -0.43, "RPBE-D3": -0.4, "HSE06-D3": -0.69, "ωB97M-V": -0.61}, {"member": "SiMe4", "note": "0.9 per nm²; C bonded to the surface's Hf at 2.81 Å; counted from a metastable form of the clean slab; its class is unchecked against measurements", "r²SCAN+rVV10": -0.62, "rev-vdW-DF2": -0.47, "RPBE-D3": -0.52, "HSE06-D3": -0.71, "ωB97M-V": -0.66}, {"member": "Si(OEt)4", "note": "0.9 per nm²; O bonded to the surface's Hf at 2.16 Å; counted from a metastable form of the clean slab; the search also met a lower product of a reaction, at -2.56 eV in r²SCAN+rVV10; its class is unchecked against measurements", "r²SCAN+rVV10": -2.06, "rev-vdW-DF2": -1.55, "RPBE-D3": -1.26, "HSE06-D3": -2.08, "ωB97M-V": -2.18}], "agreement": {"margin": 0.05, "all methods": {"on_each_member's_sign": {"agree": 5, "disagree": 0}, "on_each_pair's_order": {"agree": 7, "disagree": 1, "too_close_to_tell": 2}}, "rev-vdW-DF2 against r²SCAN+rVV10": {"on_each_member's_sign": {"agree": 5, "disagree": 0}, "on_each_pair's_order": {"agree": 9, "disagree": 0, "too_close_to_tell": 1}, "mean_difference": 0.254, "mean_absolute_difference_as_percent_of_the_mean_size": 26.0, "mean_absolute_difference_in_changes_between_members_as_percent_of_their_mean_size": 28.1}, "RPBE-D3 against r²SCAN+rVV10": {"on_each_member's_sign": {"agree": 5, "disagree": 0}, "on_each_pair's_order": {"agree": 7, "disagree": 1, "too_close_to_tell": 2}, "mean_difference": 0.388, "mean_absolute_difference_as_percent_of_the_mean_size": 39.7, "mean_absolute_difference_in_changes_between_members_as_percent_of_their_mean_size": 52.9}, "HSE06-D3 against r²SCAN+rVV10": {"on_each_member's_sign": {"agree": 5, "disagree": 0}, "on_each_pair's_order": {"agree": 9, "disagree": 0, "too_close_to_tell": 1}, "mean_difference": -0.022, "mean_absolute_difference_as_percent_of_the_mean_size": 8.8, "mean_absolute_difference_in_changes_between_members_as_percent_of_their_mean_size": 16.4}, "ωB97M-V against r²SCAN+rVV10": {"on_each_member's_sign": {"agree": 5, "disagree": 0}, "on_each_pair's_order": {"agree": 9, "disagree": 0, "too_close_to_tell": 1}, "mean_difference": -0.058, "mean_absolute_difference_as_percent_of_the_mean_size": 5.9, "mean_absolute_difference_in_changes_between_members_as_percent_of_their_mean_size": 6.0}}}]}